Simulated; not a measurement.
{"material": "Ia-3 Lu₂O₃(100) on P3₁21 GeO₂(10-11)", "family": "junctions of semiconductors and insulators", "design": {"substrate": "GeO2 P3_121", "film": "Lu2O3", "fit": 1}, "method": "One abrupt interface between two stoichiometric slabs in vacuum, at 0 K, with the film strained to the substrate. Indices are on the axes of each space group's standard setting. Each crystal was relaxed beforehand in r²SCAN+rVV10 in VASP. The learned potential PET-MAD ranked its faces and endings, and with D3 chose the arrangement, and but for magnetic metals and some other magnets set the film's thinning and inner displacements and each slab's far face, which DFT holds as they are. r²SCAN+rVV10 in our DFT code (PAW, 480 eV, dipole correction) relaxed up to 6 Å on each side of the interface, and the same atoms of each slab alone, for up to three pairs of endings. The values are those of the pair with the highest work of separation less the cost of its two cuts, which is the potential's less what the bare slabs gain in DFT. That pair's bare substrate is then looked up in a table, made once beforehand, of the slabs that this library's calculations relaxed for the same cut of that face. The lowest in the same cell and on the same k-mesh is taken, unless one on another mesh, or in a smaller cell that tiles this one, is clearly lower. Any with more paired anions is passed over. The table's slab is run as it stands, in this cell and on this k-mesh, and here it's 0.43 J/m² lower than the search's own. So the work of separation, the substrate's bare levels and the dipole are that slab's. The bare film is the search's own, and may not be its lowest. The field that carries the joined cell's band edges to the interface is still fitted with the search's own slab. Band edges are those of the unstrained bulk crystals in HSE06, plus any spin–orbit shift, lined up by the atoms' potentials in each slab's middle, and followed to the interface along any field there. The spin–orbit shifts of GeO₂ and Lu₂O₃ are from r²SCAN in VASP. A bare slab's levels follow its field only until a band edge reaches the Fermi level, but the dipole follows it all the way, as the joined cell's levels do.", "check_against_measurements": {"summary": "The valence offsets were compared with published measurements on 103 pairs, whatever face was measured, and the conduction offsets on 40, many of them derived from measured gaps. They were 0.91 and 0.93 eV off (root mean square). Half of the valence offsets were within 0.38 eV, but 19 missed by over 1 eV, and the worst by 3.9 eV. Sorted afterwards, those with a face that is said to be made neutral by a partly filled plane, or with a warning of a field, did no better than predicting no change, and those with a gap of over 6 eV were about 1.2 eV off. The work and the dipole are unchecked. About a fifth of the library was added after this comparison: most of its magnets, ordered alloys and semimetals, every crystal of over 24 atoms, and those with Pr, Nd or a noble gas.", "properties": {"valence offset": {"bar": "missed, with a mean error in a change of 0.92 eV, against a bar of 0.35 and 1.76 for predicting no change", "least_change_taken_as_resolved": "0.95 eV"}, "conduction offset": {"bar": "missed, with a mean error in a change of 0.70 eV, against a bar of 0.35 and 1.42 for predicting no change", "least_change_taken_as_resolved": "0.95 eV"}}}, "known_limit": "Where our DFT code holds a lanthanide's 4f shell in the core, it uses pslibrary's PAW files with an added f projector. That projector was set by agreement with VASP, so a repeat in VASP isn't wholly independent.", "warnings": ["The 4f electrons of Lu are held in the core, as for a trivalent atom, by pslibrary's PAW files with an added f projector that was set by agreement with VASP.", "Only those faces of Lu₂O₃ that have small cells were tried, so it may have one of lower energy.", "Nothing tests how far the two crystals would react in time, or whether this interface could be grown. Other faces, endings or oxygen contents can give very different values."], "caution": "Some of these results are doubtful; see the notes after them.", "substrate": {"formula": "GeO2", "space_group": "P3_121", "lattice_lengths_A": [4.927, 4.927, 5.651], "face": "(10-11)", "cells_in_the_ending": 1, "outer_planes_before_relaxing": "O, GeO at 0.9 Å, GeO₂ at 1.3 Å, GeO at 1.8 Å", "on_the_relaxed_bare_face": "each element's outermost atom lies at a depth of 0.0 Å for O and 1.1 Å for Ge", "hse06_gap_eV": 5.43, "r2scan_rvv10_gap_without_spin_orbit_coupling_eV": 4.14, "spin_orbit_coupling_included": true, "bare_ionisation_energy_eV": 9.49, "bare_electron_affinity_eV": 4.06}, "film": {"formula": "Lu2O3", "space_group": "Ia-3", "lattice_lengths_A": null, "face": "(100)", "cells_in_the_ending": 1, "outer_planes_before_relaxing": "O₂, Lu₂ at 1.2 Å, Lu₂ at 1.6 Å, O₆ at 2.4 Å (the cut goes through a plane of O₈, and leaves it partly filled, with O₂)", "on_the_relaxed_bare_face": "each element's outermost atom lies at a depth of 0.0 Å for O and 1.2 Å for Lu", "note": "The lattice lengths are the unstrained crystal's, and the bare levels the strained film's.", "hse06_gap_eV": 5.72, "r2scan_rvv10_gap_without_spin_orbit_coupling_eV": 4.64, "spin_orbit_coupling_included": true, "bare_ionisation_energy_eV": 6.01, "bare_electron_affinity_eV": 0.3}, "fit": null, "values": {"valence_offset_eV": 1.68, "conduction_offset_eV": 1.97, "work_of_separation_J_per_m2": 1.71, "shortest_distance_across_A": 1.7, "interface_dipole_eV": -1.85, "alignment": "staggered (type II), with the lower conduction edge in GeO₂ and the higher valence edge in Lu₂O₃"}, "standard_errors": {}, "definitions": {"valence_offset_eV": "The film's valence edge less the substrate's.", "conduction_offset_eV": "The film's conduction edge less the substrate's.", "work_of_separation_J_per_m2": "The energy to part the interface into two relaxed slabs, with the film still strained.", "shortest_distance_across_A": "The shortest distance between an atom of the substrate and one of the film.", "interface_dipole_eV": "How far joining raises the film's levels against the substrate's, from where a common vacuum level puts them."}, "search": ["the learned potential PET-MAD, with D3's dispersion, relaxed 48 placings of 2 pairs of endings, and has a work of separation of 2.22 J/m² for this one, against its own bare slabs", "GeO₂ ends, before relaxing and in one cell of its face, in O, GeO at 0.9 Å, GeO₂ at 1.3 Å, GeO at 1.8 Å", "Lu₂O₃ ends, before relaxing and in one cell of its face, in O₂, Lu₂ at 1.2 Å, Lu₂ at 1.6 Å, O₆ at 2.4 Å (the cut goes through a plane of O₈, and leaves it partly filled, with O₂)"], "other_endings": ["with Lu₂O₃ ending in O, Lu₂ at 1.2 Å, Lu₂ at 1.6 Å, O₇ at 2.4 Å (the cut goes through a plane of O₈, and leaves it partly filled, with O), the search's own cells rank 0.43 J/m² behind in the same DFT, and that pair was taken no further"], "bonding": "shortest distance across 1.70 Å (O–Ge, the film's atom first); contacts within 1.17 times their covalent radii and 0.7 Å of both atoms' shortest: O–Ge 1.9 per nm² at 1.70–1.72 Å, Lu–O 5.7 per nm² at 2.09–2.79 Å", "structure": {"cell_A": [[-7.391, -7.081, 0.0], [7.391, -7.081, 0.0], [0.0, 0.0, 56.0]], "symbols": "O O Ge O Ge O Ge O O O O Ge O Ge O Ge O O O O Ge O Ge O Ge O O O O Ge O Ge O Ge O O O O Ge O Ge O Ge O O O O Ge O Ge O Ge O O O O Ge O Ge O Ge O O O O Ge O Ge O Ge O O O O Ge O Ge O Ge O O O O Ge O Ge O Ge O O O O Ge O Ge O Ge O O O O Ge O Ge O Ge O O O O Ge O Ge O Ge O O O O Ge O Ge O Ge O O O O Ge O Ge O Ge O O O O Ge O Ge O Ge O O O O Ge O Ge O Ge O O O O Ge O Ge O Ge O O O O Lu Lu Lu Lu O O O O O O O O O O Lu Lu Lu Lu Lu Lu Lu Lu O O O O O O O O O O O O Lu Lu Lu Lu Lu Lu Lu Lu O O O O O O O O O O O O Lu Lu Lu Lu Lu Lu Lu Lu O O O O O O O O O O O O Lu Lu Lu Lu Lu Lu Lu Lu O O O O O O O O O O O O Lu Lu Lu Lu Lu Lu Lu Lu O O O O O O O O O O O O Lu Lu Lu Lu Lu Lu Lu Lu O O O O O O O O O O O O Lu Lu Lu Lu Lu Lu Lu Lu O O O O O O O O O O Lu Lu Lu Lu O O", "substrate_atoms": 162, "positions_from_the_learned_potential_A": [[-0.94, -5.15, 6.72], [-2.91, -3.05, 7.43], [1.49, -7.1, 8.82], [-0.14, -1.3, 8.01], [-1.86, -4.42, 7.87], [4.75, -7.35, 8.56], [3.93, -8.9, 8.46], [1.93, -5.46, 8.87], [-1.06, -3.73, 9.35], [3.9, -9.37, 10.17], [6.73, -7.45, 10.77], [-1.31, -4.34, 10.95], [-0.46, -5.86, 11.25], [0.34, -1.8, 11.41], [-2.89, -4.62, 11.63], [1.15, -6.08, 11.83], [-0.74, -3.03, 11.98], [3.76, -8.38, 12.77], [1.3, -6.62, 13.48], [-0.74, -4.89, 14.26], [3.56, -8.86, 14.44], [-3.02, -3.31, 14.73], [0.26, -6.21, 14.82], [-0.56, -2.03, 14.92], [-1.36, -3.56, 15.21], [4.19, -7.54, 15.38], [1.3, -5.81, 16.17], [-1.17, -4.05, 16.88], [4.19, -9.4, 17.67], [1.1, -6.29, 17.84], [-0.56, -0.74, 18.13], [-2.2, -3.64, 18.23], [-0.56, -6.54, 18.32], [3.56, -8.07, 18.61], [1.73, -4.97, 18.79], [-1.17, -3.23, 19.58], [3.76, -8.56, 20.29], [1.75, -6.85, 20.98], [-1.39, -3.73, 21.23], [-0.62, -5.28, 21.46], [0.32, -1.15, 21.7], [-3.04, -3.98, 21.71], [1.05, -5.54, 21.87], [-0.73, -2.45, 22.21], [3.6, -7.75, 23.09], [1.14, -6.14, 23.51], [-0.61, -4.15, 24.67], [3.51, -8.38, 24.73], [4.52, -9.75, 25.01], [0.42, -5.53, 24.97], [-0.48, -1.36, 25.47], [-1.29, -2.91, 25.75], [-0.75, -6.8, 25.58], [1.67, -5.32, 26.09], [3.99, -5.15, 6.72], [2.02, -3.05, 7.43], [6.42, -7.1, 8.82], [-2.61, -8.38, 8.01], [3.07, -4.42, 7.87], [-5.11, -7.35, 8.56], [1.46, -1.82, 8.46], [-0.54, -12.54, 8.87], [3.87, -3.73, 9.35], [1.43, -2.28, 10.17], [-3.12, -7.45, 10.77], [3.62, -4.34, 10.95], [4.47, -5.86, 11.25], [-2.12, -8.88, 11.41], [2.04, -4.62, 11.63], [6.08, -6.08, 11.83], [-3.2, -10.11, 11.98], [1.3, -1.3, 12.77], [6.22, -6.62, 13.48], [4.19, -4.89, 14.26], [1.1, -1.78, 14.44], [1.91, -3.31, 14.73], [5.19, -6.21, 14.82], [-3.02, -9.11, 14.92], [3.56, -3.56, 15.21], [-5.66, -7.54, 15.38], [-1.17, -12.89, 16.17], [3.76, -4.05, 16.88], [1.73, -2.31, 17.67], [6.03, -6.29, 17.84], [-3.02, -7.82, 18.13], [2.73, -3.64, 18.23], [4.37, -6.54, 18.32], [-6.29, -8.07, 18.61], [-0.74, -12.05, 18.79], [-3.63, -10.32, 19.58], [1.3, -1.47, 20.29], [6.71, -6.86, 21.28], [3.55, -3.76, 21.23], [4.4, -5.28, 21.45], [-2.24, -8.16, 21.59], [1.86, -4.01, 21.61], [-1.37, -12.56, 22.06], [-3.21, -9.49, 22.17], [-6.07, -7.95, 23.12], [5.94, -5.76, 23.82], [3.48, -4.3, 23.85], [1.13, -1.12, 24.84], [2.01, -2.52, 25.45], [4.46, -5.5, 24.7], [-2.92, -8.56, 25.1], [-3.76, -10.08, 25.08], [4.06, -6.92, 25.62], [-2.8, -11.32, 26.05], [1.52, -12.23, 6.72], [-0.45, -10.13, 7.43], [-3.44, -7.1, 8.82], [2.32, -8.38, 8.01], [0.6, -11.5, 7.87], [-0.18, -7.35, 8.56], [-1.0, -8.9, 8.46], [-3.0, -5.46, 8.87], [1.4, -10.81, 9.35], [-1.03, -9.37, 10.17], [1.8, -7.45, 10.77], [1.16, -11.42, 10.95], [-5.39, -5.86, 11.25], [2.81, -8.88, 11.41], [-0.42, -11.7, 11.63], [-3.77, -6.08, 11.83], [1.73, -10.11, 11.98], [-1.17, -8.38, 12.77], [-3.63, -6.62, 13.48], [1.73, -11.97, 14.26], [-1.36, -8.86, 14.44], [-0.56, -10.39, 14.73], [-4.66, -6.21, 14.82], [1.91, -9.11, 14.92], [1.1, -10.64, 15.21], [-0.74, -7.54, 15.38], [-3.63, -5.81, 16.17], [1.3, -11.13, 16.88], [-0.74, -9.4, 17.67], [-3.83, -6.29, 17.84], [1.91, -7.82, 18.13], [0.26, -10.72, 18.23], [-5.49, -6.54, 18.32], [-1.36, -8.07, 18.61], [-3.2, -4.97, 18.79], [1.3, -10.32, 19.58], [-1.17, -8.56, 20.29], [-3.23, -6.86, 20.96], [1.11, -10.82, 21.23], [-5.49, -5.28, 21.51], [2.71, -8.16, 21.62], [-0.53, -11.07, 21.78], [-3.82, -5.53, 21.91], [1.71, -9.48, 22.18], [-1.21, -7.69, 22.92], [-3.57, -6.14, 23.55], [1.99, -11.29, 24.25], [-1.28, -8.17, 24.58], [-0.5, -9.71, 24.77], [-4.49, -5.58, 24.9], [1.96, -8.74, 25.46], [1.06, -10.26, 25.33], [-5.67, -6.73, 25.58], [-3.59, -5.32, 26.35], [0.31, -2.01, 49.28], [4.22, -8.9, 49.28], [2.66, -8.67, 48.06], [1.86, -2.25, 48.06], [-1.44, -9.0, 47.65], [-1.43, -1.92, 48.15], [-3.57, -8.66, 47.28], [5.93, -7.04, 46.97], [-1.41, -3.88, 46.97], [0.7, -9.34, 47.28], [2.17, -4.01, 47.0], [2.36, -6.91, 47.0], [3.94, -9.08, 46.48], [-1.61, -10.63, 46.45], [0.58, -1.85, 46.48], [-1.26, -7.37, 46.45], [0.38, -3.85, 45.77], [4.15, -7.07, 45.77], [0.35, -10.69, 45.57], [-3.22, -7.31, 45.57], [0.77, -7.41, 45.69], [-0.01, -0.13, 45.5], [-3.63, -10.59, 45.69], [-2.86, -3.71, 45.5], [4.2, -5.23, 44.55], [2.39, -10.71, 44.66], [0.32, -5.69, 44.55], [-5.26, -7.29, 44.66], [0.11, -9.07, 44.28], [-2.98, -8.93, 44.28], [-1.25, -3.36, 44.2], [5.77, -7.57, 44.2], [-3.02, -5.59, 44.26], [2.46, -7.44, 44.19], [2.06, -3.48, 44.19], [0.15, -12.41, 44.26], [-5.13, -5.46, 43.44], [2.26, -5.46, 43.34], [5.67, -5.67, 43.04], [-4.9, -8.8, 43.05], [-1.15, -5.25, 43.03], [2.03, -9.21, 43.05], [-1.44, -1.92, 42.62], [-1.44, -9.0, 42.71], [3.86, -8.84, 41.94], [-1.6, -7.0, 41.86], [-1.27, -11.0, 41.86], [0.66, -2.09, 41.94], [0.74, -5.42, 41.77], [3.77, -5.51, 41.78], [2.16, -11.1, 41.78], [-5.03, -6.9, 41.78], [-3.38, -9.17, 41.49], [-1.6, -3.79, 41.43], [0.5, -8.84, 41.49], [6.12, -7.13, 41.42], [0.41, -10.77, 40.45], [-3.29, -7.23, 40.45], [0.41, -3.69, 40.45], [4.11, -7.23, 40.45], [-6.72, -7.44, 40.48], [0.15, -7.02, 40.42], [-3.54, -3.48, 40.48], [-3.02, -10.98, 40.42], [-3.19, -5.3, 39.41], [2.42, -3.59, 39.48], [0.32, -12.7, 39.41], [2.1, -7.34, 39.47], [0.08, -1.96, 39.12], [4.44, -8.96, 39.13], [-1.33, -10.44, 39.11], [-1.54, -7.57, 39.12], [4.36, -5.63, 38.97], [-4.97, -7.46, 39.04], [2.09, -10.55, 39.04], [0.17, -5.29, 38.96], [2.26, -5.46, 38.25], [-5.13, -5.46, 38.2], [-1.69, -5.68, 37.89], [2.51, -8.79, 37.89], [-1.19, -12.33, 37.88], [2.01, -2.14, 37.89], [-1.44, -9.0, 37.52], [-1.44, -1.92, 37.57], [-3.53, -8.84, 36.81], [5.79, -7.0, 36.73], [-1.27, -3.92, 36.73], [0.66, -9.17, 36.81], [0.74, -12.5, 36.65], [-3.62, -5.51, 36.65], [2.16, -4.02, 36.66], [2.36, -6.9, 36.66], [4.01, -9.17, 36.36], [-1.6, -10.88, 36.3], [0.5, -1.76, 36.36], [-1.27, -7.13, 36.3], [0.41, -3.69, 35.32], [4.11, -7.23, 35.32], [0.41, -10.77, 35.32], [-3.29, -7.23, 35.32], [0.67, -7.44, 35.35], [-7.24, -7.02, 35.29], [-3.54, -10.56, 35.35], [-3.02, -3.9, 35.29], [4.2, -5.3, 34.28], [2.42, -10.67, 34.35], [0.32, -5.62, 34.29], [-5.3, -7.34, 34.35], [0.08, -9.05, 34.0], [-2.95, -8.96, 34.0], [-1.33, -3.36, 33.99], [5.85, -7.57, 33.99], [-3.04, -5.63, 33.84], [2.42, -7.46, 33.91], [2.09, -3.46, 33.91], [0.17, -12.38, 33.83], [-5.13, -5.47, 33.15], [2.24, -5.46, 33.05], [5.71, -5.67, 32.73], [-4.87, -8.79, 32.71], [-1.19, -5.26, 32.7], [1.99, -9.21, 32.73], [-1.41, -1.93, 32.33], [-1.44, -8.99, 32.41], [3.88, -8.88, 31.55], [-1.64, -7.01, 31.55], [-1.24, -11.0, 31.61], [0.67, -2.06, 31.47], [0.72, -5.38, 31.49], [3.79, -5.53, 31.53], [2.12, -11.12, 31.57], [-5.0, -6.88, 31.55], [-3.38, -9.19, 31.23], [-1.58, -3.78, 31.11], [0.49, -8.81, 31.25], [6.12, -7.14, 31.14], [0.42, -10.64, 30.07], [-3.28, -7.36, 29.96], [0.45, -3.8, 30.1], [4.05, -7.13, 30.22], [-6.6, -7.26, 30.25], [0.1, -7.07, 30.02], [-3.65, -3.63, 30.26], [-3.04, -10.96, 30.12], [-3.24, -5.36, 29.11], [2.4, -3.79, 29.27], [0.26, -12.63, 29.05], [2.16, -7.2, 29.32], [-1.39, -10.37, 28.88], [-1.56, -7.45, 28.73], [4.49, -5.69, 28.67], [-5.1, -7.39, 28.81], [2.21, -10.54, 28.89], [0.17, -5.35, 28.67], [2.3, -5.52, 28.04], [-5.17, -5.39, 27.92], [-1.71, -5.67, 27.58], [-1.21, -11.91, 27.62], [0.68, -11.3, 26.65], [-1.35, -3.45, 27.37]], "relaxed_positions_A": [[-0.94, -5.15, 6.72], [-2.91, -3.05, 7.43], [1.49, -7.1, 8.82], [-0.14, -1.3, 8.01], [-1.86, -4.42, 7.87], [4.75, -7.35, 8.56], [3.93, -8.9, 8.46], [1.93, -5.46, 8.87], [-1.06, -3.73, 9.35], [3.9, -9.37, 10.17], [6.73, -7.45, 10.77], [-1.31, -4.34, 10.95], [-0.46, -5.86, 11.25], [0.34, -1.8, 11.41], [-2.89, -4.62, 11.63], [1.15, -6.08, 11.83], [-0.74, -3.03, 11.98], [3.76, -8.38, 12.77], [1.3, -6.62, 13.48], [-0.74, -4.89, 14.26], [3.56, -8.86, 14.44], [-3.02, -3.31, 14.73], [0.26, -6.21, 14.82], [-0.56, -2.03, 14.92], [-1.36, -3.56, 15.21], [4.19, -7.54, 15.38], [1.3, -5.81, 16.17], [-1.17, -4.05, 16.88], [4.19, -9.4, 17.67], [1.1, -6.29, 17.84], [-0.56, -0.74, 18.13], [-2.2, -3.64, 18.23], [-0.56, -6.54, 18.32], [3.56, -8.07, 18.61], [1.73, -4.97, 18.79], [-1.17, -3.23, 19.58], [3.76, -8.56, 20.29], [1.74, -6.85, 20.95], [-1.39, -3.73, 21.23], [-0.61, -5.28, 21.44], [0.32, -1.14, 21.7], [-3.05, -3.98, 21.7], [1.05, -5.54, 21.88], [-0.74, -2.44, 22.2], [3.61, -7.75, 23.06], [1.15, -6.16, 23.5], [-0.56, -4.16, 24.61], [3.52, -8.41, 24.7], [4.54, -9.78, 24.89], [0.46, -5.53, 24.97], [-0.47, -1.38, 25.41], [-1.28, -2.94, 25.68], [-0.74, -6.79, 25.58], [1.74, -5.34, 26.05], [3.99, -5.15, 6.72], [2.02, -3.05, 7.43], [6.42, -7.1, 8.82], [-2.61, -8.38, 8.01], [3.07, -4.42, 7.87], [-5.11, -7.35, 8.56], [1.46, -1.82, 8.46], [-0.54, -12.54, 8.87], [3.87, -3.73, 9.35], [1.43, -2.28, 10.17], [-3.12, -7.45, 10.77], [3.62, -4.34, 10.95], [4.47, -5.86, 11.25], [-2.12, -8.88, 11.41], [2.04, -4.62, 11.63], [6.08, -6.08, 11.83], [-3.2, -10.11, 11.98], [1.3, -1.3, 12.77], [6.22, -6.62, 13.48], [4.19, -4.89, 14.26], [1.1, -1.78, 14.44], [1.91, -3.31, 14.73], [5.19, -6.21, 14.82], [-3.02, -9.11, 14.92], [3.56, -3.56, 15.21], [-5.66, -7.54, 15.38], [-1.17, -12.89, 16.17], [3.76, -4.05, 16.88], [1.73, -2.31, 17.67], [6.03, -6.29, 17.84], [-3.02, -7.82, 18.13], [2.73, -3.64, 18.23], [4.37, -6.54, 18.32], [-6.29, -8.07, 18.61], [-0.74, -12.05, 18.79], [-3.63, -10.32, 19.58], [1.3, -1.47, 20.29], [6.71, -6.86, 21.26], [3.55, -3.76, 21.24], [4.41, -5.28, 21.41], [-2.23, -8.15, 21.6], [1.86, -4.01, 21.61], [-1.37, -12.57, 22.06], [-3.21, -9.48, 22.16], [-6.05, -7.96, 23.1], [5.94, -5.78, 23.8], [3.51, -4.3, 23.82], [1.14, -1.13, 24.83], [2.03, -2.53, 25.42], [4.46, -5.52, 24.7], [-2.91, -8.56, 25.08], [-3.73, -10.1, 25.08], [4.08, -6.97, 25.58], [-2.78, -11.34, 26.04], [1.52, -12.23, 6.72], [-0.45, -10.13, 7.43], [-3.44, -7.1, 8.82], [2.32, -8.38, 8.01], [0.6, -11.5, 7.87], [-0.18, -7.35, 8.56], [-1.0, -8.9, 8.46], [-3.0, -5.46, 8.87], [1.4, -10.81, 9.35], [-1.03, -9.37, 10.17], [1.8, -7.45, 10.77], [1.16, -11.42, 10.95], [-5.39, -5.86, 11.25], [2.81, -8.88, 11.41], [-0.42, -11.7, 11.63], [-3.77, -6.08, 11.83], [1.73, -10.11, 11.98], [-1.17, -8.38, 12.77], [-3.63, -6.62, 13.48], [1.73, -11.97, 14.26], [-1.36, -8.86, 14.44], [-0.56, -10.39, 14.73], [-4.66, -6.21, 14.82], [1.91, -9.11, 14.92], [1.1, -10.64, 15.21], [-0.74, -7.54, 15.38], [-3.63, -5.81, 16.17], [1.3, -11.13, 16.88], [-0.74, -9.4, 17.67], [-3.83, -6.29, 17.84], [1.91, -7.82, 18.13], [0.26, -10.72, 18.23], [-5.49, -6.54, 18.32], [-1.36, -8.07, 18.61], [-3.2, -4.97, 18.79], [1.3, -10.32, 19.58], [-1.17, -8.56, 20.29], [-3.23, -6.86, 20.95], [1.11, -10.82, 21.24], [-5.49, -5.29, 21.47], [2.7, -8.16, 21.61], [-0.53, -11.07, 21.77], [-3.82, -5.53, 21.92], [1.7, -9.47, 22.17], [-1.2, -7.68, 22.92], [-3.57, -6.14, 23.54], [2.0, -11.31, 24.22], [-1.26, -8.16, 24.58], [-0.49, -9.72, 24.72], [-4.48, -5.57, 24.91], [1.97, -8.76, 25.42], [1.06, -10.28, 25.31], [-5.66, -6.74, 25.56], [-3.58, -5.32, 26.34], [0.31, -2.0, 49.21], [4.22, -8.89, 49.21], [2.67, -8.65, 47.99], [1.86, -2.24, 47.99], [-1.43, -8.98, 47.58], [-1.43, -1.9, 48.08], [-3.57, -8.65, 47.21], [5.93, -7.02, 46.9], [-1.4, -3.86, 46.9], [0.7, -9.32, 47.21], [2.17, -4.0, 46.93], [2.36, -6.9, 46.93], [3.94, -9.06, 46.41], [-1.61, -10.61, 46.38], [0.58, -1.83, 46.41], [-1.26, -7.36, 46.38], [0.38, -3.84, 45.7], [4.15, -7.06, 45.7], [0.35, -10.67, 45.5], [-3.22, -7.3, 45.5], [0.77, -7.4, 45.62], [-0.01, -0.12, 45.43], [-3.63, -10.58, 45.62], [-2.86, -3.7, 45.43], [4.2, -5.22, 44.48], [2.39, -10.7, 44.59], [0.32, -5.68, 44.48], [-5.26, -7.28, 44.59], [0.11, -9.06, 44.21], [-2.98, -8.92, 44.21], [-1.25, -3.34, 44.13], [5.77, -7.55, 44.13], [-3.02, -5.58, 44.19], [2.46, -7.43, 44.12], [2.06, -3.47, 44.12], [0.15, -12.4, 44.19], [-5.13, -5.45, 43.37], [2.26, -5.45, 43.27], [5.68, -5.66, 42.97], [-4.9, -8.78, 42.98], [-1.15, -5.24, 42.96], [2.03, -9.19, 42.98], [-1.43, -1.91, 42.55], [-1.43, -8.99, 42.64], [3.86, -8.82, 41.87], [-1.6, -6.99, 41.79], [-1.27, -10.99, 41.79], [0.66, -2.07, 41.86], [0.75, -5.41, 41.7], [3.77, -5.49, 41.7], [2.16, -11.09, 41.71], [-5.03, -6.89, 41.71], [-3.38, -9.15, 41.42], [-1.6, -3.78, 41.35], [0.5, -8.83, 41.42], [6.12, -7.12, 41.35], [0.41, -10.76, 40.38], [-3.28, -7.22, 40.38], [0.41, -3.68, 40.38], [4.11, -7.22, 40.38], [-6.72, -7.43, 40.41], [0.15, -7.01, 40.35], [-3.54, -3.47, 40.41], [-3.02, -10.97, 40.35], [-3.19, -5.29, 39.34], [2.42, -3.58, 39.4], [0.32, -12.69, 39.34], [2.1, -7.32, 39.4], [0.08, -1.95, 39.05], [4.44, -8.95, 39.06], [-1.33, -10.43, 39.04], [-1.54, -7.55, 39.05], [4.36, -5.62, 38.9], [-4.96, -7.45, 38.97], [2.09, -10.53, 38.97], [0.17, -5.28, 38.89], [2.26, -5.45, 38.18], [-5.13, -5.45, 38.13], [-1.69, -5.67, 37.82], [2.51, -8.77, 37.82], [-1.18, -12.31, 37.81], [2.01, -2.12, 37.82], [-1.43, -8.99, 37.45], [-1.44, -1.91, 37.5], [-3.53, -8.82, 36.74], [5.79, -6.99, 36.66], [-1.27, -3.91, 36.66], [0.66, -9.16, 36.74], [0.75, -12.49, 36.58], [-3.62, -5.49, 36.58], [2.16, -4.01, 36.59], [2.36, -6.89, 36.59], [4.01, -9.15, 36.29], [-1.6, -10.86, 36.23], [0.5, -1.74, 36.29], [-1.27, -7.12, 36.23], [0.41, -3.68, 35.25], [4.11, -7.22, 35.25], [0.41, -10.76, 35.25], [-3.28, -7.22, 35.25], [0.67, -7.43, 35.28], [-7.24, -7.01, 35.22], [-3.54, -10.55, 35.28], [-3.02, -3.89, 35.22], [4.2, -5.29, 34.21], [2.42, -10.66, 34.28], [0.32, -5.61, 34.22], [-5.29, -7.32, 34.28], [0.08, -9.03, 33.93], [-2.95, -8.95, 33.93], [-1.33, -3.35, 33.92], [5.85, -7.55, 33.92], [-3.03, -5.62, 33.77], [2.43, -7.45, 33.84], [2.09, -3.45, 33.84], [0.17, -12.36, 33.76], [-5.13, -5.45, 33.11], [2.25, -5.45, 33.02], [5.72, -5.66, 32.69], [-4.86, -8.77, 32.67], [-1.19, -5.24, 32.66], [1.98, -9.2, 32.69], [-1.41, -1.91, 32.27], [-1.44, -8.97, 32.37], [3.88, -8.87, 31.49], [-1.62, -6.99, 31.51], [-1.26, -10.98, 31.58], [0.67, -2.03, 31.42], [0.72, -5.38, 31.46], [3.8, -5.52, 31.49], [2.11, -11.1, 31.54], [-4.99, -6.87, 31.51], [-3.37, -9.16, 31.18], [-1.57, -3.77, 31.07], [0.49, -8.81, 31.19], [6.12, -7.13, 31.09], [0.42, -10.65, 30.09], [-3.27, -7.33, 29.97], [0.47, -3.81, 30.12], [4.05, -7.11, 30.2], [-6.59, -7.25, 30.23], [0.12, -7.04, 30.02], [-3.66, -3.63, 30.26], [-3.02, -10.95, 30.13], [-3.24, -5.33, 29.08], [2.41, -3.81, 29.29], [0.28, -12.62, 29.03], [2.16, -7.15, 29.32], [-1.37, -10.39, 28.88], [-1.56, -7.41, 28.74], [4.48, -5.67, 28.65], [-5.08, -7.36, 28.8], [2.19, -10.55, 28.9], [0.17, -5.32, 28.65], [2.3, -5.49, 28.06], [-5.16, -5.38, 27.94], [-1.71, -5.65, 27.63], [-1.2, -11.92, 27.65], [0.69, -11.34, 26.62], [-1.37, -3.45, 27.3]], "largest_force_eV_per_A": 0.018}, "notes_on_the_results": {"warnings": ["Alone, the slab of GeO₂ has states deep in its gap, as a face that isn't fully reconstructed does. Its bare levels, the dipole and the work may therefore be far from a real surface's, and so may the line-up where the crystals hardly bond.", "Alone, the slab of Lu₂O₃ has states deep in its gap, as a face that isn't fully reconstructed does. Its bare levels, the dipole and the work may therefore be far from a real surface's, and so may the line-up where the crystals hardly bond.", "The joined cell has rearranged, moving an atom of O in GeO₂ by 1.9 Å and an atom of O in Lu₂O₃ by 3.2 Å, and another search could end elsewhere.", "The crystals have begun to react or mix, and the values include that. These atoms have lost at least half of their shortest bonds to their own crystal, and are bonded to the other: 1 O of Lu₂O₃ (from Lu to Ge).", "Alone, the slab of GeO₂ has rearranged, moving an atom of O by 2.0 Å. Its bare levels are that slab's, and the work is measured against it.", "Alone, the slab of Lu₂O₃ has rearranged, moving an atom of O by 2.7 Å. Its bare levels are that slab's, and the work is measured against it.", "The method joins the film to the table's slab again only where under 0.5 J/m² of work is left, so this joined cell is the search's own, and may not be the lowest. A lower one would have a higher work, and could have another line-up and dipole.", "The comparison with measurements had each search's own bare slabs and joined cell, so it doesn't test a work that is found this way."], "why_null": "Values of lattice_lengths_A and fit that aren't known to be sound are left out."}, "run_times": ["structure search with the learned potential PET-MAD and D3 (322 atoms): 1,849 s on 16 vCPUs (AMD EPYC).", "r²SCAN+rVV10 potentials and edges of a bulk crystal in our DFT code (9 atoms): 4 s on 16 vCPUs (AMD EPYC).", "HSE06 band edges of a bulk crystal in our DFT code (9 atoms): 9 s on 16 vCPUs (AMD EPYC).", "r²SCAN+rVV10 potentials and edges of a bulk crystal in our DFT code (40 atoms): 13 s on 16 vCPUs (AMD EPYC).", "HSE06 band edges of a bulk crystal in our DFT code (40 atoms): 102 s on 60 vCPUs (AMD EPYC).", "r²SCAN+rVV10 relaxation of a slab in our DFT code, 6 runs (160 to 322 atoms): 1,475 to 19,624 s each on 16 vCPUs (Intel Xeon).", "r²SCAN+rVV10 single point of a slab in our DFT code, 4 runs (160 to 322 atoms): 511 to 8,909 s each on 16 vCPUs (Intel Xeon).", "r²SCAN+rVV10 relaxation of a slab in our DFT code (162 atoms): 542 s on 16 vCPUs (Intel Xeon).", "r²SCAN+rVV10 single point of a slab in our DFT code (162 atoms): 112 s on 16 vCPUs (Intel Xeon).", "r²SCAN+rVV10 single point of the table's slab in our DFT code (162 atoms): 46 s on 16 vCPUs (Intel Xeon).", "HSE06 band edges of GeO₂, at listed points and over the zone, in our DFT code (9 atoms): 12 s on 16 vCPUs (Intel Xeon).", "HSE06 band edges of Lu₂O₃, at listed points and over the zone, in our DFT code (40 atoms): 25 s on 16 vCPUs (AMD EPYC)."]}